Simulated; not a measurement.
{"material": "I4/m Zr₅Te₄(110) on C2/c CaGa₄O₇(110)", "family": "metals on semiconductors and insulators", "design": {"substrate": "CaGa4O7", "film": "Zr5Te4", "fit": 1}, "method": "One abrupt interface between two stoichiometric slabs in vacuum, at 0 K, with the film strained to the substrate. Indices are on the axes of each space group's standard setting. Each crystal was relaxed beforehand in r²SCAN+rVV10 in VASP. The learned potential PET-MAD ranked its faces and endings, and with D3 chose the arrangement, and but for magnetic metals and some other magnets set the film's thinning and inner displacements and each slab's far face, which DFT holds as they are. r²SCAN+rVV10 in our DFT code (PAW, 480 eV, dipole correction) relaxed up to 6 Å on each side of the interface, and the same atoms of each slab alone, for up to three pairs of endings. The values are those of the pair with the highest work of separation less the cost of its two cuts, which is the potential's less what the bare slabs gain in DFT. Band edges are those of the unstrained bulk crystals in HSE06, plus any spin–orbit shift from r²SCAN in VASP, lined up by the atoms' potentials in each slab's middle, and followed to the interface along any field there.", "check_against_measurements": {"summary": "The barriers were compared with published measurements on 249 pairs, whatever face was measured and with a pair's two barriers related by its measured gap, and were 0.45 eV off for electrons and 0.53 for holes (root mean square), with the largest misses on wide gaps. Their differences between two substrates under one metal beat predicting none, though for electrons only narrowly without the gaps of over 5 eV, but those between two metals on one substrate didn't: they were 0.44 eV off against 0.38, though 70% of those measured at 0.2 eV or more had the right sign. The works were compared with those of 62 pairs, mostly from liquid drops on ceramics or glass and then raised by 28% (the median by which the solid metals' calculated surface energies exceed their liquids' measured surface tensions), and were 0.76 J/m² too high on average, most of all on nitrides, SiC and diamond, and their differences were worse than predicting none (1.04 against 0.54 J/m²). The dipole is unchecked. Where two metals' barriers were calculated to differ by 0.65 eV or more, the measured difference was typically a third of that, so a ranking of metals is the calculation's, and may not hold in real contacts. The 25 electron barriers that were calculated at 0.6 eV or less, with 1.5 eV or more for holes, were 0.5 eV too low on average. About a fifth of the library was added after this comparison: most of its magnets, ordered alloys and semimetals, every crystal of over 24 atoms, and those with Pr, Nd or a noble gas. Eleven electron barriers with those metals, seven of them Cr's, were then 0.77 eV off, or 0.43 without Cr on BN, which was 2.2 eV too low. Three more were stopped unfinished.", "properties": {"electron barrier": {"bar": "missed, with an error in a change of substrate of 0.63 eV, against a bar of 0.40 and 1.31 for predicting no change", "least_change_taken_as_resolved": "0.65 eV"}, "hole barrier": {"bar": "missed, with an error in a change of substrate of 0.80 eV, against a bar of 0.40 and 1.71 for predicting no change", "least_change_taken_as_resolved": "0.8 eV"}}, "failed": {"a barrier's change between two metals on one substrate": "an error of 0.44 eV, against a bar of 0.40 and 0.38 for predicting no change", "work of separation": "an error in a change of 1.04 J/m², against a bar of 0.45 and 0.54 for predicting no change"}}, "known_limit": "Against measurements of liquid metals on crystals with a gap, this method's works of separation did worse than predicting no change. They are those of ideal, clean faces, and can be many times the measured ones, above all on diamond, SiC and nitrides.", "warnings": ["Nothing tests how far the two crystals would react in time, or whether this interface could be grown. Other faces, endings or oxygen contents can give very different values."], "caution": "Some of these results are doubtful; see the notes after them.", "substrate": {"formula": "CaGa4O7", "space_group": "C2/c", "lattice_lengths_A": [13.099, 9.117, 5.619], "face": "(110)", "cells_in_the_ending": 1, "outer_planes_before_relaxing": "GaO, O at 0.7 Å, CaO at 1.1 Å, GaO at 1.5 Å", "on_the_relaxed_bare_face": "each element's outermost atom lies at a depth of 0.0 Å for O, 0.6 Å for Ga and 1.1 Å for Ca", "hse06_gap_eV": 4.48, "r2scan_rvv10_gap_without_spin_orbit_coupling_eV": 3.27, "spin_orbit_coupling_included": true, "bare_ionisation_energy_eV": 7.76, "bare_electron_affinity_eV": 3.28}, "film": {"formula": "Zr5Te4", "space_group": "I4/m", "lattice_lengths_A": [10.804, 10.804, 3.87], "face": "(110)", "cells_in_the_ending": 1, "outer_planes_before_relaxing": "ZrTe, Te at 0.8 Å, Zr at 2.1 Å, Zr at 2.5 Å", "on_the_relaxed_bare_face": "each element's outermost atom lies at a depth of 0.0 Å for Te and 0.3 Å for Zr", "note": "The lattice lengths are the unstrained crystal's, and the bare levels the strained film's.", "bare_work_function_eV": 3.6}, "fit": "3 cells of Zr₅Te₄(110) on 2 of CaGa₄O₇(110), with [1-11] along [1-10], in 87.7 Å² and 198 atoms; the film is strained by +2.4% and −3.5% in the plane and +0.7% along its normal", "values": {"electron_barrier_eV": 0.66, "hole_barrier_eV": 3.83, "work_of_separation_J_per_m2": 1.51, "shortest_distance_across_A": 2.02, "interface_dipole_eV": -0.34}, "standard_errors": {}, "definitions": {"electron_barrier_eV": "The substrate's conduction edge less the Fermi level.", "hole_barrier_eV": "The Fermi level less the substrate's valence edge.", "work_of_separation_J_per_m2": "The energy to part the interface into two relaxed slabs, with the film still strained.", "shortest_distance_across_A": "The shortest distance between an atom of the substrate and one of the film.", "interface_dipole_eV": "How far joining raises the film's levels against the substrate's, from where a common vacuum level puts them."}, "search": ["the learned potential PET-MAD, with D3's dispersion, relaxed 32 placings, and has a work of separation of 1.60 J/m² for this one", "CaGa₄O₇ ends, before relaxing and in one cell of its face, in GaO, O at 0.7 Å, CaO at 1.1 Å, GaO at 1.5 Å", "Zr₅Te₄ ends, before relaxing and in one cell of its face, in ZrTe, Te at 0.8 Å, Zr at 2.1 Å, Zr at 2.5 Å"], "other_endings": [], "bonding": "shortest distance across 2.02 Å (Zr–O, the film's atom first); contacts within 1.17 times their covalent radii and 0.7 Å of both atoms' shortest: Zr–O 4.6 per nm² at 2.02–2.13 Å, Zr–Ga 1.1 per nm² at 2.74 Å, Te–Ca 2.3 per nm² at 3.34–3.37 Å", "structure": {"cell_A": [[-1.682, 7.8, 0.0], [-11.237, 0.0, 0.0], [0.0, 0.0, 50.4]], "symbols": "O Ga O O Ca O Ga Ga O O Ga O O Ga O O Ga Ga O Ca O O Ga O O Ga O O Ca O Ga Ga O O Ga O O Ga O O Ga Ga O Ca O O Ga O O Ga O O Ca O Ga Ga O O Ga O O Ga O O Ga Ga O Ca O O Ga O O Ga O O Ca O Ga Ga O O Ga O O Ga O O Ga Ga O Ca O O Ga O O Ga O O Ca O Ga Ga O O Ga O O Ga O O Ga Ga O Ca O O Ga O O Ga O O Ca O Ga Ga O O Ga O O Ga O O Ga Ga O Ca O O Ga O Te Zr Te Zr Zr Zr Te Zr Te Te Zr Te Zr Zr Zr Te Zr Te Te Zr Te Zr Zr Zr Te Zr Te Te Zr Te Zr Zr Zr Te Zr Te Te Zr Te Zr Zr Zr Te Zr Te Te Zr Te Zr Zr Zr Te Zr Te", "substrate_atoms": 144, "positions_from_the_learned_potential_A": [[-2.36, 6.1, 7.03], [-6.47, 5.44, 7.65], [-3.04, 1.96, 7.73], [-5.22, 6.65, 7.97], [-4.79, 0.83, 8.15], [-6.38, 3.87, 8.51], [-3.5, 6.28, 8.46], [-2.49, 3.06, 8.96], [-2.6, 7.57, 9.38], [-3.59, 4.6, 9.33], [-5.18, 3.84, 9.98], [-4.85, 2.06, 10.14], [-2.02, 2.49, 10.66], [-1.51, 0.73, 10.79], [-4.83, 7.77, 11.34], [-5.81, 4.8, 11.36], [-4.31, 1.36, 11.75], [-4.95, 6.13, 12.25], [-0.35, 0.64, 12.27], [-1.96, 3.85, 12.55], [-3.23, 5.76, 12.74], [-3.73, 2.44, 13.06], [-2.15, 7.05, 13.52], [-6.04, 6.46, 13.72], [-6.31, 3.42, 14.43], [-4.58, 2.84, 14.62], [-3.0, 7.45, 15.08], [-3.5, 4.12, 15.4], [-4.77, 6.04, 15.59], [-4.69, 1.45, 15.88], [-1.78, 3.76, 15.89], [-0.73, 0.71, 16.41], [-6.54, 5.11, 16.77], [-1.88, 2.12, 16.82], [-3.53, 1.38, 17.34], [-4.77, 7.41, 17.49], [-0.28, 0.01, 18.05], [-1.51, 6.03, 18.2], [-3.16, 5.29, 18.72], [-4.13, 2.31, 18.78], [-4.32, 6.7, 19.13], [-3.27, 3.66, 19.65], [-5.97, 5.97, 19.67], [-5.9, 1.38, 19.95], [-1.54, 3.29, 20.14], [-3.73, 7.77, 20.46], [-6.08, 4.58, 20.92], [-4.35, 3.99, 21.11], [-4.63, 0.95, 21.83], [-2.9, 0.37, 22.02], [-1.32, 4.97, 22.48], [-1.82, 1.65, 22.8], [-3.09, 3.57, 22.99], [-4.74, 6.89, 23.41], [-5.73, 1.26, 23.26], [-6.39, 6.08, 23.79], [-4.82, 2.61, 24.08], [-1.91, 7.48, 24.29], [-3.57, 6.77, 24.84], [-3.07, 5.0, 24.89], [-5.94, 5.32, 25.4], [-5.51, 3.53, 25.44], [-1.48, 2.7, 26.04], [-4.01, 7.51, 26.48], [-2.67, 4.08, 26.41], [-1.57, 1.22, 27.21], [-4.35, 3.43, 26.85], [-5.94, 6.52, 27.35], [-5.35, 0.69, 27.44], [-2.05, 4.82, 27.98], [-4.71, 2.24, 28.31], [-2.72, 2.01, 28.52], [-7.97, 6.1, 7.03], [-12.09, 5.44, 7.65], [-8.66, 1.96, 7.73], [-10.84, 6.65, 7.97], [-10.41, 0.83, 8.15], [-12.0, 3.87, 8.51], [-9.12, 6.28, 8.46], [-8.11, 3.06, 8.96], [-8.22, 7.57, 9.38], [-9.21, 4.6, 9.33], [-10.8, 3.84, 9.98], [-10.47, 2.06, 10.14], [-7.64, 2.49, 10.66], [-7.12, 0.73, 10.79], [-10.45, 7.77, 11.34], [-11.43, 4.8, 11.36], [-9.93, 1.36, 11.75], [-10.57, 6.13, 12.25], [-5.97, 0.64, 12.27], [-7.58, 3.85, 12.55], [-8.85, 5.76, 12.74], [-9.35, 2.44, 13.06], [-7.76, 7.05, 13.52], [-11.66, 6.46, 13.72], [-11.93, 3.42, 14.43], [-10.2, 2.84, 14.62], [-8.62, 7.45, 15.08], [-9.12, 4.12, 15.4], [-10.39, 6.04, 15.59], [-10.31, 1.45, 15.88], [-7.39, 3.76, 15.89], [-6.34, 0.71, 16.41], [-12.16, 5.11, 16.77], [-7.5, 2.12, 16.82], [-9.15, 1.38, 17.34], [-10.39, 7.41, 17.49], [-5.9, 0.01, 18.05], [-7.13, 6.03, 18.2], [-8.78, 5.29, 18.72], [-9.75, 2.31, 18.78], [-9.94, 6.7, 19.13], [-8.89, 3.66, 19.65], [-11.59, 5.97, 19.67], [-11.52, 1.38, 19.95], [-7.16, 3.29, 20.14], [-9.35, 7.77, 20.46], [-11.7, 4.58, 20.92], [-9.97, 3.99, 21.11], [-10.25, 0.95, 21.83], [-8.52, 0.37, 22.02], [-6.94, 4.97, 22.48], [-7.44, 1.65, 22.8], [-8.71, 3.57, 22.99], [-10.37, 6.84, 23.38], [-11.34, 1.28, 23.27], [-12.02, 6.05, 23.82], [-10.47, 2.63, 24.13], [-7.58, 7.46, 24.25], [-9.21, 6.69, 24.83], [-8.7, 4.93, 24.95], [-11.58, 5.3, 25.46], [-11.08, 3.53, 25.55], [-7.11, 2.62, 25.86], [-9.74, 7.47, 26.41], [-8.22, 4.02, 26.46], [-7.09, 1.1, 27.0], [-9.9, 3.42, 26.97], [-11.76, 6.64, 27.32], [-11.07, 0.85, 27.71], [-7.26, 4.64, 27.93], [-10.17, 2.33, 28.53], [-7.93, 1.93, 28.44], [-6.67, 2.56, 43.37], [-8.52, 4.73, 43.0], [-10.38, 6.89, 42.57], [-8.56, 1.73, 41.29], [-10.4, 4.26, 40.74], [-8.5, 6.79, 40.32], [-6.69, 1.65, 39.04], [-8.53, 3.78, 38.3], [-10.38, 6.02, 38.23], [-8.55, 2.46, 35.67], [-10.4, 4.71, 35.6], [-8.45, 6.81, 34.87], [-6.64, 1.63, 33.64], [-8.47, 4.22, 33.16], [-10.31, 6.75, 32.71], [-8.58, 1.64, 31.52], [-7.08, 3.41, 29.5], [-8.5, 5.9, 30.6], [-2.92, 2.56, 43.37], [-4.78, 4.73, 43.0], [-6.63, 6.89, 42.57], [-4.81, 1.73, 41.29], [-6.66, 4.26, 40.74], [-4.76, 6.79, 40.32], [-2.94, 1.65, 39.04], [-4.79, 3.78, 38.3], [-6.64, 6.02, 38.23], [-4.8, 2.46, 35.67], [-6.65, 4.71, 35.6], [-4.76, 6.78, 34.83], [-2.97, 1.63, 33.59], [-4.77, 4.16, 33.02], [-6.56, 6.71, 32.58], [-4.85, 1.59, 31.39], [-2.43, 3.77, 29.65], [-4.7, 5.64, 30.38], [-10.41, 2.56, 43.37], [-1.03, 4.73, 43.0], [-2.89, 6.89, 42.57], [-1.07, 1.73, 41.29], [-2.91, 4.26, 40.74], [-12.25, 6.79, 40.32], [-10.43, 1.65, 39.04], [-1.04, 3.78, 38.3], [-2.89, 6.02, 38.23], [-1.06, 2.46, 35.67], [-2.91, 4.71, 35.6], [-12.28, 6.82, 34.82], [-10.49, 1.71, 33.62], [-1.1, 4.24, 33.11], [-2.96, 6.73, 32.58], [-1.1, 1.65, 31.4], [-10.45, 3.76, 30.86], [-12.15, 6.13, 30.63]], "relaxed_positions_A": [[-2.36, 6.1, 7.03], [-6.47, 5.44, 7.65], [-3.04, 1.96, 7.73], [-5.22, 6.65, 7.97], [-4.79, 0.83, 8.15], [-6.38, 3.87, 8.51], [-3.5, 6.28, 8.46], [-2.49, 3.06, 8.96], [-2.6, 7.57, 9.38], [-3.59, 4.6, 9.33], [-5.18, 3.84, 9.98], [-4.85, 2.06, 10.14], [-2.02, 2.49, 10.66], [-1.51, 0.73, 10.79], [-4.83, 7.77, 11.34], [-5.81, 4.8, 11.36], [-4.31, 1.36, 11.75], [-4.95, 6.13, 12.25], [-0.35, 0.64, 12.27], [-1.96, 3.85, 12.55], [-3.23, 5.76, 12.74], [-3.73, 2.44, 13.06], [-2.15, 7.05, 13.52], [-6.04, 6.46, 13.72], [-6.31, 3.42, 14.43], [-4.58, 2.84, 14.62], [-3.0, 7.45, 15.08], [-3.5, 4.12, 15.4], [-4.77, 6.04, 15.59], [-4.69, 1.45, 15.88], [-1.78, 3.76, 15.89], [-0.73, 0.71, 16.41], [-6.54, 5.11, 16.77], [-1.88, 2.12, 16.82], [-3.53, 1.38, 17.34], [-4.77, 7.41, 17.49], [-0.28, 0.01, 18.05], [-1.51, 6.03, 18.2], [-3.16, 5.29, 18.72], [-4.13, 2.31, 18.78], [-4.32, 6.7, 19.13], [-3.27, 3.66, 19.65], [-5.97, 5.97, 19.67], [-5.9, 1.38, 19.95], [-1.54, 3.29, 20.14], [-3.73, 7.77, 20.46], [-6.08, 4.58, 20.92], [-4.35, 3.99, 21.11], [-4.63, 0.95, 21.83], [-2.9, 0.37, 22.02], [-1.32, 4.97, 22.48], [-1.82, 1.65, 22.8], [-3.09, 3.57, 22.99], [-4.73, 6.87, 23.38], [-5.73, 1.27, 23.28], [-6.4, 6.08, 23.8], [-4.86, 2.66, 24.03], [-1.92, 7.48, 24.27], [-3.58, 6.75, 24.84], [-2.99, 5.01, 24.87], [-5.86, 5.35, 25.39], [-5.52, 3.54, 25.44], [-1.48, 2.68, 25.99], [-4.02, 7.52, 26.45], [-2.67, 4.07, 26.42], [-1.56, 1.22, 27.2], [-4.33, 3.41, 26.81], [-5.94, 6.53, 27.36], [-5.35, 0.7, 27.42], [-1.99, 4.81, 27.95], [-4.69, 2.26, 28.3], [-2.71, 2.02, 28.49], [-7.97, 6.1, 7.03], [-12.09, 5.44, 7.65], [-8.66, 1.96, 7.73], [-10.84, 6.65, 7.97], [-10.41, 0.83, 8.15], [-12.0, 3.87, 8.51], [-9.12, 6.28, 8.46], [-8.11, 3.06, 8.96], [-8.22, 7.57, 9.38], [-9.21, 4.6, 9.33], [-10.8, 3.84, 9.98], [-10.47, 2.06, 10.14], [-7.64, 2.49, 10.66], [-7.12, 0.73, 10.79], [-10.45, 7.77, 11.34], [-11.43, 4.8, 11.36], [-9.93, 1.36, 11.75], [-10.57, 6.13, 12.25], [-5.97, 0.64, 12.27], [-7.58, 3.85, 12.55], [-8.85, 5.76, 12.74], [-9.35, 2.44, 13.06], [-7.76, 7.05, 13.52], [-11.66, 6.46, 13.72], [-11.93, 3.42, 14.43], [-10.2, 2.84, 14.62], [-8.62, 7.45, 15.08], [-9.12, 4.12, 15.4], [-10.39, 6.04, 15.59], [-10.31, 1.45, 15.88], [-7.39, 3.76, 15.89], [-6.34, 0.71, 16.41], [-12.16, 5.11, 16.77], [-7.5, 2.12, 16.82], [-9.15, 1.38, 17.34], [-10.39, 7.41, 17.49], [-5.9, 0.01, 18.05], [-7.13, 6.03, 18.2], [-8.78, 5.29, 18.72], [-9.75, 2.31, 18.78], [-9.94, 6.7, 19.13], [-8.89, 3.66, 19.65], [-11.59, 5.97, 19.67], [-11.52, 1.38, 19.95], [-7.16, 3.29, 20.14], [-9.35, 7.77, 20.46], [-11.7, 4.58, 20.92], [-9.97, 3.99, 21.11], [-10.25, 0.95, 21.83], [-8.52, 0.37, 22.02], [-6.94, 4.97, 22.48], [-7.44, 1.65, 22.8], [-8.71, 3.57, 22.99], [-10.36, 6.83, 23.36], [-11.34, 1.28, 23.29], [-12.03, 6.05, 23.83], [-10.49, 2.67, 24.09], [-7.58, 7.46, 24.24], [-9.22, 6.68, 24.83], [-8.63, 4.94, 24.93], [-11.5, 5.32, 25.44], [-11.1, 3.52, 25.55], [-7.12, 2.62, 25.81], [-9.74, 7.48, 26.39], [-8.23, 4.0, 26.46], [-7.09, 1.11, 26.99], [-9.9, 3.41, 26.94], [-11.75, 6.63, 27.33], [-11.06, 0.85, 27.66], [-7.25, 4.64, 27.88], [-10.16, 2.31, 28.51], [-7.95, 1.98, 28.39], [-6.66, 2.56, 43.36], [-8.52, 4.73, 43.0], [-10.37, 6.89, 42.57], [-8.55, 1.73, 41.29], [-10.4, 4.25, 40.74], [-8.49, 6.79, 40.32], [-6.68, 1.65, 39.03], [-8.52, 3.78, 38.3], [-10.38, 6.02, 38.23], [-8.54, 2.46, 35.67], [-10.39, 4.7, 35.6], [-8.44, 6.82, 34.86], [-6.64, 1.67, 33.64], [-8.46, 4.21, 33.12], [-10.3, 6.81, 32.69], [-8.54, 1.66, 31.48], [-7.04, 3.44, 29.5], [-8.49, 5.91, 30.57], [-2.91, 2.56, 43.36], [-4.77, 4.73, 43.0], [-6.62, 6.89, 42.57], [-4.81, 1.73, 41.29], [-6.65, 4.25, 40.74], [-4.75, 6.79, 40.32], [-2.93, 1.65, 39.03], [-4.78, 3.78, 38.3], [-6.63, 6.02, 38.23], [-4.8, 2.46, 35.67], [-6.64, 4.7, 35.6], [-4.75, 6.79, 34.86], [-2.98, 1.64, 33.61], [-4.76, 4.14, 33.01], [-6.52, 6.7, 32.58], [-4.85, 1.59, 31.37], [-2.33, 3.76, 29.66], [-4.72, 5.56, 30.32], [-10.41, 2.56, 43.36], [-1.02, 4.73, 43.0], [-2.88, 6.89, 42.57], [-1.06, 1.73, 41.29], [-2.9, 4.25, 40.74], [-12.24, 6.79, 40.32], [-10.42, 1.65, 39.03], [-1.03, 3.78, 38.3], [-2.88, 6.02, 38.23], [-1.05, 2.46, 35.67], [-2.9, 4.7, 35.6], [-12.28, 6.82, 34.82], [-10.45, 1.69, 33.61], [-1.12, 4.23, 33.1], [-3.01, 6.71, 32.56], [-1.09, 1.64, 31.43], [-10.49, 3.77, 30.81], [-12.17, 6.15, 30.64]], "largest_force_eV_per_A": 0.052}, "notes_on_the_results": {"warnings": ["The joined cell has rearranged, moving an atom of Zr in Zr₅Te₄ by 1.2 Å, and another search could end elsewhere."]}, "run_times": ["structure search with the learned potential PET-MAD and D3 (198 atoms): 504 s on 16 vCPUs (AMD EPYC).", "r²SCAN+rVV10 potentials and edges of a bulk crystal in our DFT code (24 atoms): 10 s on 16 vCPUs (AMD EPYC).", "HSE06 band edges of a bulk crystal in our DFT code (24 atoms): 11 s on 60 vCPUs (AMD EPYC).", "r²SCAN+rVV10 relaxation of a slab in our DFT code, 3 runs (54 to 198 atoms): 98 to 570 s each on 16 vCPUs (AMD EPYC, Intel Xeon).", "r²SCAN+rVV10 single point of a slab in our DFT code (198 atoms): 382 s on 60 vCPUs (Intel Xeon).", "r²SCAN+rVV10 single point of a slab in our DFT code, 2 runs (54 to 144 atoms): 161 to 246 s each on 16 vCPUs (AMD EPYC, Intel Xeon)."]}